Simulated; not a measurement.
{"reaction": "MoOCl4 + (CH3)2NNH2 → MoO(CH3N(CH3)NH)Cl3 + HCl", "what": "Protolysis in the gas: the CH3N(CH3)NH of (CH3)2NNH2 takes the place of Cl on Mo, and that leaves with its H.", "about": "One reaction of two uncharged molecules in the gas. The first is a precursor for atomic layer or chemical vapour deposition, a fragment of one or the product of its earlier exchanges, and the other a co-reactant, etchant, by-product or radical that it may meet. Such reactions run where doses overlap, and are only analogues of those on a surface. The reaction was listed by rule, so the same pair may react faster in another way, and its molecules may never have been made. Each is taken as a monomer, though some, such as BH3 and many of Al's, dimerise. Formulas show which atoms are joined, and no multiple bonds.", "method": {"program": "PySCF 2.15.1, in Gaussian basis sets with density fitting. Elements beyond Kr have scalar-relativistic core potentials, and lighter ones no relativity.", "search": "The learned potential OrbMol-v2 searched each molecule's shapes, conformers and spins. It sought the path from random guesses with the bonds half made, and by drawing the free molecules together, and followed each saddle down on both sides. Isomers of one complex are taken to interconvert freely.", "structures": "The lowest few forms of each molecule and the lowest path's saddles were relaxed in ωB97X-D3(BJ), in def2-TZVP with def2-SVP on C and H. So were that path's intermediates, and the reactants' complex and the deepest one where the potential binds them by over 34 kJ/mol, in one whole spin. That functional also gave the harmonic vibrations (by finite differences), the dipoles, the Mayer bond orders and the Hirshfeld charges, whose free atoms are spherical, spin-restricted Hartree–Fock ones.", "energies": "Single points on those structures in def2-TZVPD, with no counterpoise correction. ωB97M-V is the main method, and each molecule has the spin that is lowest in it. Open shells are unrestricted, and so is a singlet saddle, pair's complex or molecule with a partly filled d shell, where ωB97X-D3(BJ) finds that lower. Those states were tested for stability only in that functional, from which the others start. The d⁰ molecules of Cr, Ru and Os were tested too, unless a doubt says otherwise, but are taken as open shells only where all four functionals prefer that by 8 kJ/mol or more, since exact exchange favours it. Other singlet molecules are restricted and untested. r²SCAN has no exact exchange, and usually puts barriers too low. Spin–orbit coupling is left out, but for the levels of free O, OH and halogen atoms, which are from separate first-order PBE0 runs in our DFT code.", "CCSD(T)": "On restricted Hartree–Fock orbitals with a frozen core, in def2-TZVPP, plus MP2's change on going to def2-QZVPP. It isn't extrapolated to a complete basis. Transition metals' outer s and p shells, and the d shells of Ga to Br and In to I, are correlated in these valence bases with no counterpoise correction, which overbinds their saddles and complexes (by up to 26 kJ/mol, or 39%, in a few tests in MP2).", "thermal_terms": "Ideal gases at 1 bar, of rigid rotors with unscaled harmonic vibrations, each in one conformer. The entropy of modes under about 100 cm⁻¹ is damped by Grimme's formula. All the methods share these terms.", "rates": "Transition-state theory from the free reactants over each saddle, with Eckart's tunnelling. That is in series with their meeting, as hard spheres 5 Å across, and with the products' parting, by detailed balance with such a meeting (or for a single product, with its falling apart at kT/h). They're forward rates, in the limit of high pressure, with any complex in a steady state. An error of 10 kJ/mol changes one eightfold at 300 °C. The shared entropies' error can be tenfold too, and isn't in the spread."}, "known_errors": ["Against measurements on small molecules, ωB97M-V missed three of our five marks. Its reaction enthalpies are off by 7 kJ/mol on average (8%) in 27 cases with no transition metal, which passed, and by 20 (24%) in 14 with one, which missed. Its 16 rates of abstraction are off threefold on average, which passed. Its 12 other rates are off twentyfold, and their changes between like cases by 106%, which missed. The worst are its only two of transition metals: Ti(NMe2)4 with NH3 is ten million times too slow, for no known reason, and Fe(CO)4 with H2, which changes spin, 20,000 times too fast. Its 20 activation energies are off by 7 kJ/mol (42%), which missed. In that order CCSD(T), which lacks that Ti case, is off by 6%, 16%, elevenfold, eightfold and 21%. Four more cases have no calculated rate. Nearly all the rates are of silanes and germanes, and none is of Mo, W, Ru, Rh or Ir, nor of an exchange between centres, a silylation, an addition to an oxo or a transfer of O.", "In 47 random cases with a rate, most of them small, a separate search from other random starts gave one over ten times higher in 1 (2%), by 300,000 times, and over ten times lower in 2.", "DFT refines only the potential's lowest saddle for a stage, unless that fails. "], "molecules": {"MoOCl4": {"spin": "singlet", "reacting_bonds": ["Mo–Cl 2.27 Å, order 1.09"], "charges_e": ["Mo +0.82"], "dipole_D": 0.01, "symmetry_number": 4}, "(CH3)2NNH2": {"spin": "singlet", "reacting_bonds": ["H–N 1.01 Å, order 0.99"], "dipole_D": 1.7, "symmetry_number": 1}, "MoO(CH3N(CH3)NH)Cl3": {"spin": "singlet", "reacting_bonds": ["Mo–N 1.96 Å, order 0.99; summed over that group's 2 donor atoms, 1.45"], "charges_e": ["Mo +0.76"], "dipole_D": 8.86, "symmetry_number": 1}, "HCl": {"spin": "singlet", "reacting_bonds": ["H–Cl 1.28 Å, order 0.99"], "dipole_D": 1.26, "symmetry_number": 1}}, "reaction_enthalpy_at_298_K_kJ_mol": {"ωB97M-V": -75.9, "PW6B95-D3(BJ)": -66.7, "PBE0-D3(BJ)": -64.9, "r²SCAN-D4": -55.7, "CCSD(T)": -85.8, "range": "30.1 kJ/mol, 43% of their mean size", "signs": "agree"}, "of_which_zero_point_kJ_mol": -7.3, "reaction_entropy_at_298_K_J_mol_K": -39.2, "ωB97M-V_reaction_free_energy_at_1_bar_kJ_mol": {"100 °C": -61.1, "200 °C": -57.2, "300 °C": -53.4, "400 °C": -49.7}, "paths": [{"whole_spin": "singlet", "tries": 152, "path": "The lowest found. A lower one may exist.", "stages": [{"saddle_between": "the reactants' complex and the products' complex, by descents on the potential, whose saddle is like this one", "imaginary_mode_cm-1": "989i", "enthalpy_over_the_free_reactants_at_298_K_kJ_mol": {"ωB97M-V": -56.8, "PW6B95-D3(BJ)": -46.1, "PBE0-D3(BJ)": -51.1, "r²SCAN-D4": -50.2, "range": "10.7 kJ/mol, 21% of their mean size", "signs": "agree"}, "of_which_zero_point_kJ_mol": -4.7, "entropy_at_298_K_J_mol_K": -195.7, "parting": ["Mo–Cl 2.81 Å, order 0.44", "H–N 1.32 Å, order 0.33"], "forming": ["Mo–N 2.07 Å, order 0.75; summed over that group's 2 donor atoms, 1.25", "H–Cl 1.52 Å, order 0.58"], "charge_on_the_first_reactants_atoms_e": -0.42, "structure_Å": "Mo 0.00 0.00 0.00; Cl 1.88 1.38 0.49; Cl 1.56 -1.65 0.28; Cl -1.25 -1.76 -0.91; Cl 0.96 0.41 -2.61; O -0.66 0.14 1.49; C -2.70 1.59 0.17; H -2.20 1.90 1.10; H -3.35 0.74 0.39; H -3.28 2.42 -0.25; N -1.69 1.16 -0.81; C -2.29 0.90 -2.14; H -2.70 1.85 -2.52; H -1.54 0.50 -2.82; H -3.09 0.16 -2.00; N -0.50 1.84 -0.80; H -0.44 2.66 -0.20; H 0.25 1.52 -1.84"}], "lowest_complexes_found": [{"what": "the reactants' complex", "enthalpy_over_the_free_reactants_at_298_K_kJ_mol": {"ωB97M-V": -86.7, "PW6B95-D3(BJ)": -80.5, "PBE0-D3(BJ)": -77.6, "r²SCAN-D4": -76.7, "range": "10.0 kJ/mol, 12% of their mean size", "signs": "agree"}, "entropy_at_298_K_J_mol_K": -189.2, "parting": ["Mo–Cl 2.45 Å, order 0.82", "H–N 1.02 Å, order 0.90"], "forming": ["Mo–N 2.16 Å, order 0.58; summed over that group's 2 donor atoms, 1.06", "H–Cl 2.45 Å, order 0.04"], "charge_on_the_first_reactants_atoms_e": -0.56}]}], "rates": {"°C": [100, 200, 300, 400], "log10_rate_constant_cm3_per_molecule_and_s": {"ωB97M-V": [-9.6, -10.3, -11.1, -11.7], "PW6B95-D3(BJ)": [-10.3, -11.4, -12.1, -12.6], "PBE0-D3(BJ)": [-9.8, -10.8, -11.6, -12.2], "r²SCAN-D4": [-9.9, -10.9, -11.7, -12.2], "range": [0.7, 1.1, 1.0, 0.9]}, "ωB97M-V_log10_chance_per_collision": [-0.1, -0.8, -1.7, -2.4], "ωB97M-V_limited_at_300_°C_by": "a saddle", "ωB97M-V_tunnelling_factor_at_the_highest_saddle": [1.0, 1.0, 1.0, 1.0]}, "doubts": ["Some of these results are doubtful; see the notes after them."], "notes_on_the_results": {"doubts": ["Its highest saddle lies below the free reactants in electronic energy, where transition-state theory overstates the rate. No barrier was sought on the way into the complex before it."]}, "run_times": ["search over shapes, conformers and spins, with the learned potential OrbMol-v2, 4 runs (2 to 16 atoms): 10 to 57 s each on 4 vCPUs (AMD EPYC, Intel Xeon).", "ωB97X-D3(BJ) relaxations and vibrations, and single points in four functionals, in PySCF (6 atoms): 326 s on 8 vCPUs (AMD EPYC).", "ωB97X-D3(BJ) relaxations and vibrations, and single points in four functionals, in PySCF, 2 runs (2 to 12 atoms): 8 to 291 s each on 4 vCPUs (AMD EPYC).", "ωB97X-D3(BJ) relaxations and vibrations, and single points in four functionals, in PySCF (16 atoms): 1,398 s on 16 vCPUs (AMD EPYC).", "search for a reaction's path, with the learned potential OrbMol-v2, 2 runs (18 atoms): 417 to 663 s each on 16 vCPUs (AMD EPYC, Intel Xeon).", "ωB97X-D3(BJ) saddle search and vibrations, and single points in four functionals, in PySCF (18 atoms): 1,246 s on 16 vCPUs (Intel Xeon).", "ωB97X-D3(BJ) relaxation of a complex, its vibrations, and single points in four functionals, in PySCF (18 atoms): 1,671 s on 16 vCPUs (AMD EPYC).", "CCSD(T) in a triple-zeta basis, and MP2 in that and a quadruple-zeta one, in PySCF, 2 runs (6 to 12 atoms): 357 to 504 s each on 8 vCPUs (AMD EPYC).", "CCSD(T) in a triple-zeta basis, and MP2 in that and a quadruple-zeta one, in PySCF (16 atoms): 6,575 s on 32 vCPUs (AMD EPYC).", "CCSD(T) in a triple-zeta basis, and MP2 in that and a quadruple-zeta one, in PySCF (2 atoms): 4 s on 4 vCPUs (AMD EPYC)."]}